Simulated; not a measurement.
{"formula": "La2AuIn7", "space_group": "P4mm", "property": "plasma frequency and Fermi velocity", "method": {"name": "r²SCAN", "program": "The DFT code and BoltzTraP2 26.3.1", "known_error": "In our tests on 28 metals, its plasma frequencies missed the measured ones by 13% in the median and were mostly too high, most of all in the magnets Fe and FeSn, at 1.7 and 2.6 times the measured."}, "notes": ["BoltzTraP2 interpolated the bands from 9251 irreducible k-points. The sums over the Fermi surface are at 300 K, without spin–orbit coupling. The plasma frequency is Drude's, unscreened. All electrons are taken to have one mean free path λ, which isn't calculated. Correlations that make electrons heavier are left out."], "structure": {"cell": {"a": 4.737, "c": 11.881}, "sites": [["La", "1a", 0, 0, 0], ["La", "1b", 0.5, 0.5, 0.49], ["Au", "1a", 0, 0, 0.374], ["In", "1a", 0, 0, 0.5945], ["In", "1b", 0.5, 0.5, 0.109], ["In", "1b", 0.5, 0.5, 0.8804], ["In", "2c", 0.5, 0, 0.2547], ["In", "2c", 0.5, 0, 0.7394]], "relaxed_in": "r²SCAN", "starting_structure": "a guess, made by putting other elements into another crystal's structure, and relaxing or resizing it with learned potentials"}, "values": {"plasma_frequency_eV": 2.87, "rms_fermi_velocity_1e5_m_per_s": 5.43, "resistivity_times_mean_free_path_1e-16_ohm_m2": 35.8, "lowest_plasma_frequency_eV": 1.79, "highest_plasma_frequency_eV": 3.27, "resistivity_times_mean_free_path_along_best_axis_1e-16_ohm_m2": 28.6, "resistivity_times_mean_free_path_along_worst_axis_1e-16_ohm_m2": 72.1}, "ground_state": {"method": "r²SCAN", "program": "dft", "energy_above_hull_meV_per_atom": 63, "magnetic_order": "none"}, "notes_on_the_results": {"notes": ["The plasma frequency is 3.27 eV in the ab plane and 1.79 along c, with a root mean square of 2.87. On their own k-mesh, these sums have 0.28 states per eV and atom at the Fermi level.", "The resistivity times λ is 28.6 × 10⁻¹⁶ Ω m² in the ab plane and 72.1 along c, with a harmonic mean of 35.8."]}, "run_times": {"this_property": ["r²SCAN single point with band energies (10 atoms, 196 k-points, bands at 40 k-points): 26 s on 4 vCPUs (AMD EPYC).", "r²SCAN single point with band energies, 17 runs (10 atoms, 196 k-points): from 14 s (bands at 90 k-points) to 1.8 min (bands at 320 k-points) on 16 vCPUs, summing to 17 min.", "BoltzTraP2, band interpolation and Boltzmann transport, 5 runs (10 atoms, 6 bands): from 3 s (40 irreducible k-points) to 14 s (1,260 irreducible k-points) on 4 vCPUs (AMD EPYC), summing to 30 s.", "BoltzTraP2, band interpolation and Boltzmann transport, 2 runs (10 atoms, 6 bands): 49 s (3,360 irreducible k-points) and 6.5 min (9,251 irreducible k-points) on 32 vCPUs.", "Together these used 8.5 vCPU-hours."]}}